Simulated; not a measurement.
{"reaction": "Ir(EtCp)(cod) + OH → Ir(cyclo[CH2CH2CHCHCH2CHCHCH])(EtCp) + H2O", "what": "Abstraction in the gas: OH takes H from C.", "abbreviations": {"EtCp": "ethylcyclopentadienyl, C7H9", "cod": "1,5-cyclooctadiene, C8H12"}, "about": "One reaction of two uncharged molecules in the gas. The first is a precursor for atomic layer or chemical vapour deposition, a fragment of one or the product of its earlier exchanges, and the other a co-reactant, etchant, by-product or radical that it may meet. Such reactions run where doses overlap, and are only analogues of those on a surface. The reaction was listed by rule, so the same pair may react faster in another way, and its molecules may never have been made. Each is taken as a monomer, though some, such as BH3 and many of Al's, dimerise. Formulas show which atoms are joined, and no multiple bonds.", "method": {"program": "PySCF 2.15.1, in Gaussian basis sets with density fitting. Elements beyond Kr have scalar-relativistic core potentials, and lighter ones no relativity.", "search": "The learned potential OrbMol-v2 searched each molecule's shapes, conformers and spins. It sought the path from random guesses with the bonds half made, and by drawing the free molecules together, and followed each saddle down on both sides. Isomers of one complex are taken to interconvert freely.", "structures": "The lowest few forms of each molecule and the lowest path's saddles were relaxed in ωB97X-D3(BJ), in def2-TZVP with def2-SVP on C and H. So were that path's intermediates, and the reactants' complex and the deepest one where the potential binds them by over 34 kJ/mol, in one whole spin. That functional also gave the harmonic vibrations (by finite differences), the dipoles, the Mayer bond orders and the Hirshfeld charges, whose free atoms are spherical, spin-restricted Hartree–Fock ones.", "energies": "Single points on those structures in def2-TZVPD, with no counterpoise correction. ωB97M-V is the main method, and each molecule has the spin that is lowest in it. Open shells are unrestricted, and so is a singlet saddle, pair's complex or molecule with a partly filled d shell, where ωB97X-D3(BJ) finds that lower. Those states were tested for stability only in that functional, from which the others start. The d⁰ molecules of Cr, Ru and Os were tested too, unless a doubt says otherwise, but are taken as open shells only where all four functionals prefer that by 8 kJ/mol or more, since exact exchange favours it. Other singlet molecules are restricted and untested. r²SCAN has no exact exchange, and usually puts barriers too low. Spin–orbit coupling is left out, but for the levels of free O, OH and halogen atoms, which are from separate first-order PBE0 runs in our DFT code.", "thermal_terms": "Ideal gases at 1 bar, of rigid rotors with unscaled harmonic vibrations, each in one conformer. The entropy of modes under about 100 cm⁻¹ is damped by Grimme's formula. All the methods share these terms.", "rates": "Transition-state theory from the free reactants over each saddle, with Eckart's tunnelling. That is in series with their meeting, as hard spheres 5 Å across, and with the products' parting, by detailed balance with such a meeting (or for a single product, with its falling apart at kT/h). They're forward rates, in the limit of high pressure, with any complex in a steady state. An error of 10 kJ/mol changes one eightfold at 300 °C. The shared entropies' error can be tenfold too, and isn't in the spread."}, "known_errors": ["Against measurements on small molecules, ωB97M-V missed three of our five marks. Its reaction enthalpies are off by 7 kJ/mol on average (8%) in 27 cases with no transition metal, which passed, and by 20 (24%) in 14 with one, which missed. Its 16 rates of abstraction are off threefold on average, which passed. Its 12 other rates are off twentyfold, and their changes between like cases by 106%, which missed. The worst are its only two of transition metals: Ti(NMe2)4 with NH3 is ten million times too slow, for no known reason, and Fe(CO)4 with H2, which changes spin, 20,000 times too fast. Its 20 activation energies are off by 7 kJ/mol (42%), which missed. In that order CCSD(T), which lacks that Ti case, is off by 6%, 16%, elevenfold, eightfold and 21%. Four more cases have no calculated rate. Nearly all the rates are of silanes and germanes, and none is of Mo, W, Ru, Rh or Ir, nor of an exchange between centres, a silylation, an addition to an oxo or a transfer of O.", "In 47 random cases with a rate, most of them small, a separate search from other random starts gave one over ten times higher in 1 (2%), by 300,000 times, and over ten times lower in 2.", "DFT refines only the potential's lowest saddle for a stage, unless that fails. "], "molecules": {"Ir(EtCp)(cod)": {"spin": "singlet", "reacting_bonds": ["C–H 1.10 Å, order 0.94"], "charges_e": ["Ir +0.19", "C -0.08"], "dipole_D": 1.19, "symmetry_number": 1}, "OH": {"spin": "doublet", "dipole_D": 1.75, "symmetry_number": 1}, "Ir(cyclo[CH2CH2CHCHCH2CHCHCH])(EtCp)": {"spin": "doublet", "charges_e": ["Ir +0.19"], "dipole_D": 1.41, "symmetry_number": 1}, "H2O": {"spin": "singlet", "reacting_bonds": ["O–H 0.96 Å, order 1.00"], "dipole_D": 2.05, "symmetry_number": 2}}, "reaction_enthalpy_at_298_K_kJ_mol": {"ωB97M-V": -105.6, "PW6B95-D3(BJ)": -111.6, "PBE0-D3(BJ)": -110.4, "r²SCAN-D4": -118.5, "range": "12.9 kJ/mol, 12% of their mean size", "signs": "agree"}, "of_which_zero_point_kJ_mol": -4.6, "reaction_entropy_at_298_K_J_mol_K": 15.2, "ωB97M-V_reaction_free_energy_at_1_bar_kJ_mol": {"100 °C": -111.3, "200 °C": -113.2, "300 °C": -115.1, "400 °C": -117.0}, "paths": [{"whole_spin": "doublet", "tries": 224, "path": "The lowest found. A lower one may exist.", "stages": [{"saddle_between": "the reactants' complex and the products' complex, by descents on the potential, whose saddle is like this one", "imaginary_mode_cm-1": "647i", "enthalpy_over_the_free_reactants_at_298_K_kJ_mol": {"ωB97M-V": -18.2, "PW6B95-D3(BJ)": -26.7, "PBE0-D3(BJ)": -31.4, "r²SCAN-D4": -44.2, "range": "26.0 kJ/mol, 86% of their mean size", "signs": "agree"}, "of_which_zero_point_kJ_mol": -1.3, "entropy_at_298_K_J_mol_K": -141.5, "parting": ["C–H 1.18 Å, order 0.74"], "forming": ["O–H 1.43 Å, order 0.28"], "charge_on_the_first_reactants_atoms_e": 0.14, "spin_on_them": 0.32, "structure_Å": "Ir 0.00 0.00 0.00; C -2.21 -2.01 2.32; H -2.85 -2.89 2.54; H -2.36 -1.28 3.14; H -2.57 -1.54 1.39; C -0.75 -2.41 2.19; H -0.64 -3.19 1.42; H -0.40 -2.87 3.13; C 0.17 -1.27 1.84; C 1.37 -1.36 1.04; H 1.75 -2.27 0.59; C 2.02 -0.08 1.03; H 2.98 0.16 0.56; C 1.19 0.82 1.75; H 1.38 1.89 1.90; C 0.05 0.09 2.25; H -0.75 0.52 2.85; C -1.84 0.93 -0.43; H -2.36 1.21 0.49; C -0.75 1.79 -0.81; H -0.57 2.66 -0.15; C -0.29 2.01 -2.23; H 0.80 2.46 -2.12; H -0.84 2.80 -2.77; C -0.12 0.71 -3.00; H 0.65 0.83 -3.77; H -1.05 0.45 -3.54; C 0.27 -0.42 -2.05; H 1.26 -0.85 -2.24; C -0.70 -1.32 -1.47; H -0.36 -2.34 -1.28; C -2.20 -1.21 -1.72; H -2.70 -1.93 -1.05; H -2.44 -1.54 -2.75; C -2.72 0.20 -1.45; H -2.78 0.79 -2.37; H -3.75 0.15 -1.06; O 2.14 2.43 -1.63; H 1.94 1.65 -1.07"}], "lowest_complexes_found": [{"what": "the reactants' complex", "enthalpy_over_the_free_reactants_at_298_K_kJ_mol": {"signs": "agree"}, "entropy_at_298_K_J_mol_K": -135.0, "parting": ["C–H 1.10 Å, order 0.94"], "forming": ["O–H 2.97 Å, order 0.00"], "other_bonds_between_the_two": ["Ir–O 2.13 Å, order 0.69"], "charge_on_the_first_reactants_atoms_e": 0.3, "spin_on_them": 0.83}]}], "rates": {"°C": [100, 200, 300, 400], "log10_rate_constant_cm3_per_molecule_and_s": {"ωB97M-V": [-11.3, -11.7, -11.9, -12.1], "PW6B95-D3(BJ)": [-10.2, -10.8, -11.2, -11.4], "PBE0-D3(BJ)": [-9.7, -10.3, -10.7, -11.1], "r²SCAN-D4": [-9.3, -9.4, -9.7, -10.1], "range": [2.0, 2.3, 2.2, 2.0]}, "ωB97M-V_log10_chance_per_collision": [-2.0, -2.5, -2.8, -2.9], "ωB97M-V_limited_at_300_°C_by": "a saddle", "ωB97M-V_tunnelling_factor_at_the_highest_saddle": [1.0, 1.0, 1.0, 1.0]}, "doubts": ["Some of these results are doubtful; see the notes after them."], "notes_on_the_results": {"doubts": ["Its highest saddle lies below the free reactants in electronic energy, where transition-state theory overstates the rate. No barrier was sought on the way into the complex before it."]}, "run_times": ["search over shapes, conformers and spins, with the learned potential OrbMol-v2, 2 runs (36 to 37 atoms): 261 to 278 s each on 16 vCPUs (AMD EPYC).", "ωB97X-D3(BJ) relaxations and vibrations, and single points in four functionals, in PySCF, 2 runs (36 to 37 atoms): 9,769 to 11,325 s each on 16 vCPUs (AMD EPYC).", "search over shapes, conformers and spins, with the learned potential OrbMol-v2, 2 runs (2 to 3 atoms): 9 to 13 s each on 4 vCPUs (Intel Xeon).", "ωB97X-D3(BJ) relaxations and vibrations, and single points in four functionals, in PySCF, 2 runs (2 to 3 atoms): 7 to 18 s each on 4 vCPUs (AMD EPYC).", "search for a reaction's path, with the learned potential OrbMol-v2, 2 runs (39 atoms): 1,732 to 2,160 s each on 16 vCPUs (AMD EPYC).", "ωB97X-D3(BJ) saddle search and vibrations, and single points in four functionals, in PySCF (39 atoms): 13,841 s on 16 vCPUs (Intel Xeon).", "ωB97X-D3(BJ) relaxation of a complex, its vibrations, and single points in four functionals, in PySCF (39 atoms): 18,418 s on 16 vCPUs (Intel Xeon)."]}